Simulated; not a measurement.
{"material": "Pm-3m HfIr₃(111) on P6₃/mmc Sc₂O₂S(0001)", "family": "metals on semiconductors and insulators", "design": {"substrate": "Sc2O2S", "film": "HfIr3", "fit": 1}, "method": "One abrupt interface between two stoichiometric slabs in vacuum, at 0 K, with the film strained to the substrate. Indices are on the axes of each space group's standard setting. Each crystal was relaxed beforehand in r²SCAN+rVV10 in VASP. The learned potential PET-MAD ranked its faces and endings, and with D3 chose the arrangement, and but for magnetic metals and some other magnets set the film's thinning and inner displacements and each slab's far face, which DFT holds as they are. r²SCAN+rVV10 in our DFT code (PAW, 480 eV, dipole correction) relaxed up to 6 Å on each side of the interface, and the same atoms of each slab alone, for up to three pairs of endings. The values are those of the pair with the highest work of separation less the cost of its two cuts, which is the potential's less what the bare slabs gain in DFT. Band edges are those of the unstrained bulk crystals in HSE06, plus any spin–orbit shift from r²SCAN in VASP, lined up by the atoms' potentials in each slab's middle, and followed to the interface along any field there.", "check_against_measurements": {"summary": "The barriers were compared with published measurements on 249 pairs, whatever face was measured and with a pair's two barriers related by its measured gap, and were 0.45 eV off for electrons and 0.53 for holes (root mean square), with the largest misses on wide gaps. Their differences between two substrates under one metal beat predicting none, though for electrons only narrowly without the gaps of over 5 eV, but those between two metals on one substrate didn't: they were 0.44 eV off against 0.38, though 70% of those measured at 0.2 eV or more had the right sign. The works were compared with those of 62 pairs, mostly from liquid drops on ceramics or glass and then raised by 28% (the median by which the solid metals' calculated surface energies exceed their liquids' measured surface tensions), and were 0.76 J/m² too high on average, most of all on nitrides, SiC and diamond, and their differences were worse than predicting none (1.04 against 0.54 J/m²). The dipole is unchecked. Where two metals' barriers were calculated to differ by 0.65 eV or more, the measured difference was typically a third of that, so a ranking of metals is the calculation's, and may not hold in real contacts. The 25 electron barriers that were calculated at 0.6 eV or less, with 1.5 eV or more for holes, were 0.5 eV too low on average. About a fifth of the library was added after this comparison: most of its magnets, ordered alloys and semimetals, every crystal of over 24 atoms, and those with Pr, Nd or a noble gas. Eleven electron barriers with those metals, seven of them Cr's, were then 0.77 eV off, or 0.43 without Cr on BN, which was 2.2 eV too low. Three more were stopped unfinished.", "properties": {"electron barrier": {"bar": "missed, with an error in a change of substrate of 0.63 eV, against a bar of 0.40 and 1.31 for predicting no change", "least_change_taken_as_resolved": "0.65 eV"}, "hole barrier": {"bar": "missed, with an error in a change of substrate of 0.80 eV, against a bar of 0.40 and 1.71 for predicting no change", "least_change_taken_as_resolved": "0.8 eV"}}, "failed": {"a barrier's change between two metals on one substrate": "an error of 0.44 eV, against a bar of 0.40 and 0.38 for predicting no change", "work of separation": "an error in a change of 1.04 J/m², against a bar of 0.45 and 0.54 for predicting no change"}}, "known_limit": "Against measurements of liquid metals on crystals with a gap, this method's works of separation did worse than predicting no change. They are those of ideal, clean faces, and can be many times the measured ones, above all on diamond, SiC and nitrides.", "warnings": ["Nothing tests how far the two crystals would react in time, or whether this interface could be grown. Other faces, endings or oxygen contents can give very different values."], "substrate": {"formula": "Sc2O2S", "space_group": "P6_3/mmc", "lattice_lengths_A": [3.527, 3.527, 12.538], "face": "(0001)", "cells_in_the_ending": 1, "outer_planes_before_relaxing": "O, Sc at 0.5 Å, S at 2.3 Å", "on_the_relaxed_bare_face": "each element's outermost atom lies at a depth of 0.0 Å for O, 0.6 Å for Sc and 2.4 Å for S", "hse06_gap_eV": 3.24, "r2scan_rvv10_gap_without_spin_orbit_coupling_eV": 2.39, "spin_orbit_coupling_included": false, "bare_ionisation_energy_eV": 5.94, "bare_electron_affinity_eV": 2.7}, "film": {"formula": "HfIr3", "space_group": "Pm-3m", "lattice_lengths_A": [3.926, 3.926, 3.926], "face": "(111)", "cells_in_the_ending": 1, "outer_planes_before_relaxing": "HfIr₃, HfIr₃ at 2.3 Å", "on_the_relaxed_bare_face": "each element's outermost atom lies at a depth of 0.0 Å for Hf and 0.1 Å for Ir", "note": "The lattice lengths are the unstrained crystal's, and the bare levels the strained film's.", "bare_work_function_eV": 5.03}, "fit": "3 cells of HfIr₃(111) on 7 of Sc₂O₂S(0001), with [11-2] along [5-4-10], in 75.4 Å² and 177 atoms; the film is strained by −2.9% and −2.9% in the plane and +1.3% along its normal", "values": {"electron_barrier_eV": 1.16, "hole_barrier_eV": 2.08, "work_of_separation_J_per_m2": 1.34, "shortest_distance_across_A": 2.12, "interface_dipole_eV": 1.17}, "standard_errors": {}, "definitions": {"electron_barrier_eV": "The substrate's conduction edge less the Fermi level.", "hole_barrier_eV": "The Fermi level less the substrate's valence edge.", "work_of_separation_J_per_m2": "The energy to part the interface into two relaxed slabs, with the film still strained.", "shortest_distance_across_A": "The shortest distance between an atom of the substrate and one of the film.", "interface_dipole_eV": "How far joining raises the film's levels against the substrate's, from where a common vacuum level puts them."}, "search": ["the learned potential PET-MAD, with D3's dispersion, relaxed 32 placings, and has a work of separation of 1.74 J/m² for this one", "Sc₂O₂S ends, before relaxing and in one cell of its face, in O, Sc at 0.5 Å, S at 2.3 Å", "HfIr₃ ends, before relaxing and in one cell of its face, in HfIr₃, HfIr₃ at 2.3 Å"], "other_endings": [], "bonding": "shortest distance across 2.12 Å (Hf–O, the film's atom first); contacts within 1.17 times their covalent radii and 0.7 Å of both atoms' shortest: Hf–O 5.3 per nm² at 2.12–2.56 Å, Ir–O 6.6 per nm² at 2.21–2.39 Å, Ir–Sc 9.3 per nm² at 2.70–3.56 Å, Hf–Sc 1.3 per nm² at 3.12 Å", "structure": {"cell_A": [[-1.764, 9.164, 0.0], [-7.055, -6.11, 0.0], [0.0, 0.0, 44.8]], "symbols": "O Sc S Sc O O Sc S Sc O O Sc S Sc O O Sc S Sc O O Sc S Sc O O Sc S Sc O O Sc S Sc O O Sc S Sc O O Sc S Sc O O Sc S Sc O O Sc S Sc O O Sc S Sc O O Sc S Sc O O Sc S Sc O O Sc S Sc O O Sc S Sc O O Sc S Sc O O Sc S Sc O O Sc S Sc O O Sc S Sc O O Sc S Sc O Hf Ir Ir Ir Hf Ir Ir Ir Hf Ir Ir Ir Hf Ir Ir Ir Hf Ir Ir Ir Hf Ir Ir Ir Hf Ir Ir Ir Hf Ir Ir Ir Hf Ir Ir Ir Hf Ir Ir Ir Hf Ir Ir Ir Hf Ir Ir Ir Hf Ir Ir Ir Hf Ir Ir Ir Hf Ir Ir Ir Hf Ir Ir Ir Hf Ir Ir Ir Hf Ir Ir Ir", "substrate_atoms": 105, "positions_from_the_learned_potential_A": [[-5.29, -1.02, 7.01], [-3.53, -2.04, 7.58], [-5.3, -3.06, 9.37], [-3.53, -2.04, 11.16], [-5.3, -1.02, 11.67], [-3.53, -2.04, 13.3], [-5.29, -1.02, 13.83], [-5.29, -3.05, 15.62], [-5.29, -1.02, 17.41], [-3.53, -2.04, 17.93], [-5.28, -1.0, 19.59], [-3.55, -2.04, 20.05], [-5.29, -3.07, 21.82], [-3.47, -2.03, 23.63], [-5.32, -1.44, 24.28], [-7.06, 2.04, 7.01], [-5.3, 1.02, 7.58], [-7.06, -0.0, 9.37], [-5.29, 1.02, 11.16], [-7.06, 2.04, 11.67], [-5.29, 1.02, 13.3], [-7.05, 2.04, 13.83], [-7.05, -0.0, 15.62], [-7.05, 2.04, 17.41], [-5.29, 1.02, 17.93], [-7.05, 2.02, 19.58], [-5.29, 1.02, 20.08], [-6.99, -0.03, 21.94], [-5.3, 1.05, 23.89], [-7.21, 2.02, 24.36], [-3.53, 2.04, 7.01], [-1.77, 1.02, 7.58], [-3.53, -0.0, 9.37], [-1.77, 1.02, 11.16], [-3.53, 2.04, 11.67], [-1.76, 1.02, 13.3], [-3.53, 2.04, 13.83], [-3.53, -0.0, 15.62], [-3.53, 2.04, 17.41], [-1.76, 1.02, 17.93], [-3.53, 2.02, 19.6], [-1.76, 1.02, 20.08], [-3.54, 0.05, 22.08], [-1.78, 1.05, 23.87], [-3.52, 2.35, 24.26], [-5.29, 5.09, 7.01], [-3.53, 4.07, 7.58], [-5.3, 3.05, 9.37], [-3.53, 4.07, 11.16], [-5.3, 5.09, 11.67], [-3.53, 4.07, 13.3], [-5.29, 5.09, 13.83], [-5.29, 3.05, 15.62], [-5.29, 5.09, 17.41], [-3.53, 4.07, 17.93], [-5.28, 5.08, 19.56], [-3.52, 4.07, 20.03], [-5.33, 3.01, 21.88], [-3.57, 4.19, 23.4], [-5.26, 5.14, 24.12], [-7.06, -4.07, 7.01], [-7.06, 4.07, 7.58], [-0.0, -0.0, 9.37], [-7.06, 4.07, 11.16], [-7.06, -4.07, 11.67], [-7.05, 4.07, 13.3], [-7.05, -4.07, 13.83], [0.0, 0.0, 15.62], [-7.05, -4.07, 17.41], [-7.05, 4.07, 17.93], [-7.07, -4.08, 19.57], [-7.06, 4.08, 20.07], [-0.01, 0.01, 21.87], [-7.0, 4.06, 23.66], [-6.93, -4.14, 24.21], [-1.77, 5.09, 7.01], [-7.06, -2.04, 7.58], [-1.77, 3.05, 9.37], [-7.06, -2.04, 11.16], [-1.77, 5.09, 11.67], [-7.05, -2.04, 13.3], [-1.76, 5.09, 13.83], [-1.76, 3.05, 15.62], [-1.76, 5.09, 17.41], [-7.05, -2.04, 17.93], [-1.75, 5.09, 19.58], [-7.04, -2.05, 20.07], [-1.74, 3.04, 21.88], [-7.16, -2.07, 23.7], [-1.96, 5.19, 24.14], [-1.77, -1.02, 7.01], [-1.77, 7.13, 7.58], [-3.53, 6.11, 9.37], [-1.77, 7.13, 11.16], [-1.77, -1.02, 11.67], [-1.76, 7.13, 13.3], [-1.76, -1.02, 13.83], [-3.53, 6.11, 15.62], [-1.76, -1.02, 17.41], [-1.76, 7.13, 17.93], [-1.78, -1.0, 19.58], [-1.77, 7.14, 20.03], [-3.55, 6.17, 21.76], [-1.76, 7.08, 23.42], [-1.59, -1.09, 24.35], [-6.45, 4.07, 37.78], [-2.92, 7.12, 37.79], [-3.8, -2.55, 37.79], [-3.8, 4.59, 37.79], [-4.1, 6.11, 35.54], [-7.62, 3.06, 35.54], [-4.98, 3.57, 35.54], [-4.98, -3.56, 35.54], [-5.27, -2.03, 33.25], [-5.27, 5.1, 33.25], [-6.16, -4.58, 33.25], [-2.63, -1.53, 33.25], [-6.45, 4.08, 30.93], [-2.93, 7.12, 30.94], [-3.8, -2.55, 30.93], [-3.81, 4.59, 30.94], [-4.1, 6.09, 28.57], [-7.64, 3.07, 28.61], [-4.98, 3.56, 28.57], [-4.97, -3.57, 28.59], [-5.23, -1.99, 26.32], [-5.27, 5.07, 26.25], [-2.51, 5.54, 26.29], [-2.59, -1.46, 26.35], [-1.16, 5.09, 37.78], [-4.69, 2.03, 37.79], [-7.32, 1.52, 37.79], [-5.57, -0.5, 37.79], [-5.86, 1.02, 35.54], [-2.33, 4.08, 35.54], [-6.74, -1.52, 35.54], [-1.45, 6.62, 35.54], [-1.75, 8.15, 33.25], [-7.04, 0.0, 33.25], [-2.63, 5.6, 33.25], [-6.16, 2.55, 33.25], [-1.16, 5.1, 30.96], [-4.69, 2.05, 30.97], [-7.34, 1.53, 30.95], [-5.57, -0.51, 30.96], [-5.86, 1.04, 28.7], [-2.35, 4.08, 28.67], [-6.71, -1.52, 28.69], [-1.47, 6.63, 28.64], [-1.75, 8.16, 26.35], [-6.99, -0.0, 26.5], [-4.36, 0.52, 26.46], [-6.17, 2.55, 26.36], [-2.92, -0.0, 37.78], [-6.45, -3.06, 37.79], [-2.03, 2.54, 37.79], [-0.28, 0.52, 37.79], [-0.57, 2.04, 35.54], [-4.1, -1.01, 35.54], [-1.45, -0.51, 35.54], [-3.22, 1.53, 35.54], [-3.51, 3.06, 33.25], [-1.75, 1.02, 33.25], [-4.39, 0.51, 33.25], [-0.87, 3.57, 33.25], [-2.93, -0.0, 30.98], [-6.44, -3.05, 30.97], [-2.05, 2.55, 30.98], [-0.28, 0.51, 30.97], [-0.55, 2.05, 28.76], [-4.07, -1.04, 28.65], [-1.45, -0.52, 28.73], [-3.22, 1.54, 28.73], [-3.5, 2.98, 26.32], [-1.7, 1.05, 26.6], [-6.19, -4.55, 26.26], [-0.83, 3.54, 26.52]], "relaxed_positions_A": [[-5.29, -1.02, 7.01], [-3.53, -2.04, 7.58], [-5.3, -3.06, 9.37], [-3.53, -2.04, 11.16], [-5.3, -1.02, 11.67], [-3.53, -2.04, 13.3], [-5.29, -1.02, 13.83], [-5.29, -3.05, 15.62], [-5.29, -1.02, 17.41], [-3.53, -2.04, 17.93], [-5.28, -1.0, 19.57], [-3.55, -2.05, 20.07], [-5.28, -3.08, 21.81], [-3.44, -2.03, 23.68], [-5.35, -1.41, 24.27], [-7.06, 2.04, 7.01], [-5.3, 1.02, 7.58], [-7.06, -0.0, 9.37], [-5.29, 1.02, 11.16], [-7.06, 2.04, 11.67], [-5.29, 1.02, 13.3], [-7.05, 2.04, 13.83], [-7.05, 0.0, 15.62], [-7.05, 2.04, 17.41], [-5.29, 1.02, 17.93], [-7.05, 2.02, 19.56], [-5.29, 1.02, 20.1], [-6.99, -0.03, 21.91], [-5.28, 1.02, 23.93], [-7.22, 1.98, 24.38], [-3.53, 2.04, 7.01], [-1.77, 1.02, 7.58], [-3.53, -0.0, 9.37], [-1.77, 1.02, 11.16], [-3.53, 2.04, 11.67], [-1.76, 1.02, 13.3], [-3.53, 2.04, 13.83], [-3.53, 0.0, 15.62], [-3.53, 2.04, 17.41], [-1.76, 1.02, 17.93], [-3.53, 2.02, 19.57], [-1.75, 1.02, 20.1], [-3.52, 0.04, 22.07], [-1.76, 1.04, 23.89], [-3.52, 2.35, 24.27], [-5.29, 5.09, 7.01], [-3.53, 4.07, 7.58], [-5.3, 3.05, 9.37], [-3.53, 4.07, 11.16], [-5.3, 5.09, 11.67], [-3.53, 4.07, 13.3], [-5.29, 5.09, 13.83], [-5.29, 3.05, 15.62], [-5.29, 5.09, 17.41], [-3.53, 4.07, 17.93], [-5.28, 5.08, 19.55], [-3.52, 4.06, 20.05], [-5.33, 3.01, 21.88], [-3.57, 4.19, 23.42], [-5.26, 5.14, 24.08], [-7.06, -4.07, 7.01], [-7.06, 4.07, 7.58], [-0.0, -0.0, 9.37], [-7.06, 4.07, 11.16], [-7.06, -4.07, 11.67], [-7.05, 4.07, 13.3], [-7.05, -4.07, 13.83], [0.0, 0.0, 15.62], [-7.05, -4.07, 17.41], [-7.05, 4.07, 17.93], [-7.07, -4.08, 19.55], [-7.06, 4.08, 20.09], [0.0, -0.0, 21.87], [-7.0, 4.04, 23.71], [-6.94, -4.13, 24.17], [-1.77, 5.09, 7.01], [-7.06, -2.04, 7.58], [-1.77, 3.05, 9.37], [-7.06, -2.04, 11.16], [-1.77, 5.09, 11.67], [-7.05, -2.04, 13.3], [-1.76, 5.09, 13.83], [-1.76, 3.05, 15.62], [-1.76, 5.09, 17.41], [-7.05, -2.04, 17.93], [-1.76, 5.09, 19.56], [-7.04, -2.05, 20.09], [-1.76, 3.03, 21.85], [-7.16, -2.1, 23.67], [-1.9, 5.14, 24.07], [-1.77, -1.02, 7.01], [-1.77, 7.13, 7.58], [-3.53, 6.11, 9.37], [-1.77, 7.13, 11.16], [-1.77, -1.02, 11.67], [-1.76, 7.13, 13.3], [-1.76, -1.02, 13.83], [-3.53, 6.11, 15.62], [-1.76, -1.02, 17.41], [-1.76, 7.13, 17.93], [-1.78, -1.0, 19.56], [-1.76, 7.14, 20.05], [-3.54, 6.17, 21.77], [-1.74, 7.05, 23.45], [-1.53, -1.08, 24.36], [-6.48, 4.11, 37.82], [-2.96, 7.16, 37.83], [-3.83, -2.51, 37.83], [-3.84, 4.63, 37.83], [-4.13, 6.16, 35.58], [-7.66, 3.1, 35.58], [-5.01, 3.61, 35.58], [-5.01, -3.52, 35.58], [-5.3, -1.99, 33.29], [-5.3, 5.14, 33.29], [-6.19, -4.54, 33.29], [-2.66, -1.48, 33.29], [-6.48, 4.12, 30.95], [-2.96, 7.16, 30.97], [-3.83, -2.51, 30.96], [-3.84, 4.63, 30.97], [-4.12, 6.13, 28.59], [-7.67, 3.11, 28.62], [-5.01, 3.6, 28.6], [-5.0, -3.53, 28.61], [-5.26, -1.94, 26.32], [-5.3, 5.1, 26.28], [-2.57, 5.56, 26.33], [-2.64, -1.43, 26.37], [-1.19, 5.13, 37.82], [-4.72, 2.07, 37.83], [-7.35, 1.56, 37.83], [-5.6, -0.46, 37.83], [-5.89, 1.06, 35.58], [-2.36, 4.12, 35.58], [-6.77, -1.48, 35.58], [-1.48, 6.66, 35.58], [-1.78, 8.19, 33.29], [-7.07, 0.05, 33.29], [-2.66, 5.64, 33.29], [-6.19, 2.59, 33.29], [-1.19, 5.14, 30.99], [-4.72, 2.09, 30.99], [-7.36, 1.57, 30.99], [-5.59, -0.47, 30.99], [-5.9, 1.07, 28.74], [-2.38, 4.11, 28.7], [-6.74, -1.49, 28.69], [-1.49, 6.68, 28.66], [-1.79, 8.2, 26.35], [-7.03, 0.03, 26.52], [-4.42, 0.56, 26.51], [-6.2, 2.58, 26.37], [-2.95, 0.04, 37.82], [-6.48, -3.02, 37.83], [-2.06, 2.58, 37.83], [-0.31, 0.56, 37.83], [-0.6, 2.08, 35.58], [-4.13, -0.97, 35.58], [-1.48, -0.46, 35.58], [-3.25, 1.57, 35.58], [-3.54, 3.1, 33.29], [-1.78, 1.06, 33.29], [-4.42, 0.55, 33.29], [-0.9, 3.61, 33.29], [-2.95, 0.04, 31.01], [-6.47, -3.0, 30.99], [-2.08, 2.6, 31.0], [-0.3, 0.55, 31.0], [-0.58, 2.09, 28.8], [-4.09, -1.02, 28.68], [-1.47, -0.47, 28.73], [-3.25, 1.58, 28.74], [-3.54, 3.0, 26.32], [-1.75, 1.1, 26.58], [-6.24, -4.5, 26.28], [-0.88, 3.57, 26.54]], "largest_force_eV_per_A": 0.023}, "run_times": ["structure search with the learned potential PET-MAD and D3 (177 atoms): 296 s on 16 vCPUs (AMD EPYC).", "r²SCAN+rVV10 potentials and edges of a bulk crystal in our DFT code (10 atoms): 7 s on 16 vCPUs (Intel Xeon).", "HSE06 band edges of a bulk crystal in our DFT code (10 atoms): 10 s on 16 vCPUs (AMD EPYC).", "r²SCAN+rVV10 relaxation of a slab in our DFT code, 3 runs (72 to 177 atoms): 55 to 626 s each on 16 vCPUs (AMD EPYC, Intel Xeon).", "r²SCAN+rVV10 single point of a slab in our DFT code (177 atoms): 278 s on 60 vCPUs (Intel Xeon).", "r²SCAN+rVV10 single point of a slab in our DFT code, 2 runs (72 to 105 atoms): 89 to 108 s each on 16 vCPUs (AMD EPYC)."]}